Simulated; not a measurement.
{"formula": "Sr5Ru4O15", "space_group": "P-3c1", "property": "magnetic ordering temperature, exchange couplings and magnons", "method": {"name": "r²SCAN linear response, with a classical Monte Carlo", "program": "The DFT code and UppASD 6.0.2"}, "notes": ["The spins are turned slightly, with all the electrons free to relax, and the energy is mapped on E = −Σ J e·e over pairs of unit vectors, so a positive J favours parallel spins.", "The magnons are from linear spin-wave theory without anisotropy.", "The Curie–Weiss temperature is much rougher than an ordering temperature, and can have the wrong sign where couplings compete.", "A coupling's neighbours are the number of such pairs that an atom of its first site has, on average.", "With the same couplings, quantum spins S would have mean-field and Curie–Weiss temperatures (S + 1)/S times as large as these classical ones.", "An element's sites are numbered as they come in the structure.", "The remaining notes are on the crystal's structure and ground state.", "r²SCAN can choose the wrong magnetic order, or give one to a crystal that really has none."], "caution": "The crystal's structure or ground state is in some doubt; see the notes after the results.", "values": {"neel_temperature_K": 222, "mean_field_temperature_K": 347, "curie_weiss_temperature_K": -372, "model_keeps_the_order": true, "magnon_bandwidth_meV": 81, "fastest_magnon_speed_km_per_s": 30, "slowest_magnon_speed_km_per_s": 18, "mean_spins_with_what_they_induce_μB": {"Ru1": 2.7, "Ru2": 2.59}, "chief_couplings": [{"pair": "Ru2–Ru2", "distance_Å": 3.94, "neighbours": 3, "spins": "opposed", "J_meV": -19.8}, {"pair": "Ru2–Ru2", "distance_Å": 5.56, "neighbours": 6, "spins": "parallel", "J_meV": -0.9}, {"pair": "Ru1–Ru2", "distance_Å": 3.98, "neighbours": 3, "spins": "opposed", "J_meV": -15.8}, {"pair": "Ru1–Ru2", "distance_Å": 5.64, "neighbours": 3, "spins": "parallel", "J_meV": 1.1}, {"pair": "Ru1–Ru1", "distance_Å": 4.24, "neighbours": 1, "spins": "opposed", "J_meV": -24.7}, {"pair": "Ru1–Ru1", "distance_Å": 5.56, "neighbours": 6, "spins": "parallel", "J_meV": -3.1}]}, "structure": {"cell": {"a": 5.563, "c": 22.445}, "sites": [["Sr", "2a", 0, 0, 0.25], ["Sr", "4d", "1/3", "2/3", 0.037], ["Sr", "4d", "1/3", "2/3", 0.3567], ["Ru", "4c", 0, 0, 0.0945], ["Ru", "4d", "1/3", "2/3", 0.1992], ["O", "6f", 0.4582, 0, 0.25], ["O", "12g", 0.1258, 0.3377, 0.6529], ["O", "12g", 0.1231, 0.3288, 0.4455]], "relaxed_in": "r²SCAN", "starting_structure": "a guess, made by putting other elements into another crystal's structure, and relaxing or resizing it with learned potentials"}, "ground_state": {"method": "r²SCAN", "program": "dft", "energy_above_hull_meV_per_atom": 0, "magnetic_order": "antiferromagnetic"}, "notes_on_the_results": {"notes": ["In this calculation it is an insulator. The moments on O2 (0.14 μB) and O3 (0.27 μB) count as induced, and not as spins. Induced moments are by Hirshfeld's partitioning.", "All of one atom's couplings add up to: Ru1 +61.3, Ru2 +108 meV. In such a sum each counts as positive where it favours this order. The model fades them out between 7 and 14 Å, and each sum is of the faded ones, though the chief couplings are given whole. In the model, parallel spins lie 91 meV per spin above this order, with the structure held.", "In the model this order is stable against every small turn, so no spiral, canting or other order lies lower.", "The response is on a k-mesh of 72 points, with a smearing of 0.05 eV.", "Moments on 4d and 5d elements, here Ru, often shrink when they're turned far, which this model leaves out.", "The remaining notes are on the crystal's structure and ground state.", "Without a U, the gap in r²SCAN of a compound with moments on an open d shell can be several times too narrow.", "The ground state leaves out spin–orbit coupling, which is strong on Ru, and can change or remove the moments, and with them the order and any gap."]}, "run_times": {"this_property": ["r²SCAN single point (48 atoms, 36 k-points, spin-polarised, light settings): 24 s on 16 vCPUs (AMD EPYC).", "r²SCAN single point with exchange couplings (48 atoms, 72 k-points, spin-polarised): 14 min on 16 vCPUs (Intel Xeon).", "UppASD, classical Heisenberg Monte Carlo temperature scan with the model's ground state and spin waves (8 spins and 576 couplings per cell, supercells of some thousands of spins): 2.7 min on 2 vCPUs (AMD EPYC).", "Together these used 4.0 vCPU-hours."]}}